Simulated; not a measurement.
{"series": "Mn clusters on monolayer 1T-HfS₂", "what_changes": "the number of atoms", "about": "These values are gathered from the members' own records, and the series may have further members that aren't given here. A pair of members is compared in the methods that have both. The methods disagree on it if two put it in opposite orders, each by more than any stated margin, and it's otherwise too close to tell if one is within that margin. Signs are counted likewise. A percentage is null where the mean size is within the margin. Agreement between methods doesn't show that they're right.", "quantities": [{"quantity": "heaped less flat, for the whole cluster (positive if flat is lower), in eV", "methods_and_checks": ["Slab DFT in our DFT code, on the lowest flat and heaped clusters that a search with learned potentials and DFT found. Each semilocal method relaxed those, and any hybrid's or VASP's values are single points. A positive binding is a gain. One that breaks or much stretches a bond of the slab counts as reacted, and is used only where no other was found, or where most clusters react. A cluster is heaped if an atom sits on top of others, or stands over 1.2 Å above one and clearly further from the slab, so an upright one counts. Any other is called flat, and can be tilted, puckered or even three-dimensional. Either may be a saddle. This method missed our own marks against measurements. In r²SCAN+rVV10, dimers' binding on metals had a median error of 47% (0.09 eV; always guessing the measured median gives 34%), too strong in 6 of 14, with the right sign in 10 of 11 changes over 0.1 eV. Lone atoms' binding, nearly all on metals, had a median error of 26% (0.53 eV; always guessing the measured median gives 15%), too strong in 21 of 26, with the right sign in 48 of 62 changes over 0.1 eV. Whether the flat cluster of six is the lower gave the observed wetting in 50 of 59 pairs, and wrongly said 'wets' in 9 and 'does not wet' in 0, while guessing that metals alone are wetted gets 50. No nitride, silica or passivated face was among these. The search can miss a form's lowest cluster, and the slab, its mesh or a sheet's cell can be too small. A search of twice the effort from another seed, on 25 random pairs whose surface mostly stays intact, ended over 0.1 eV lower for 8 of 129 structures and as much higher for 1 (by at most 1.2 eV, or 11% of that one's binding against free atoms). It found 6 forms that the first hadn't, and missed 3. With a denser mesh (and a metal one layer thicker) or a wider sheet, the binding per atom of 12 clusters of four against free atoms moved by at most 0.09 eV (2%). Heaped less flat moved by at most 0.11 eV (10% of its mean size), but for one case whose new search missed the lowest heap, by 2.0 eV."], "members": [{"member": "2 atoms", "note": "Its own record lists doubts.", "r²SCAN+rVV10": 0.7, "rev-vdW-DF2": 0.84, "HSE06+D3(BJ)": 0.58}, {"member": "3 atoms", "note": "Its flat form's atoms differ in height by 1.0 Å, so that form isn't a level layer. Its own record lists doubts.", "rev-vdW-DF2": 0.5}, {"member": "4 atoms", "note": "Its flat form's atoms differ in height by 0.9 Å, so that form isn't a level layer. Its own record lists doubts.", "PBEsol": -0.27, "rev-vdW-DF2": 0.13, "HSE06+D3(BJ)": -0.4}, {"member": "5 atoms", "note": "Its flat form's atoms differ in height by 1.8 Å, so that form isn't a level layer. Its own record lists doubts.", "r²SCAN+rVV10": -0.28, "PBEsol": -0.11}, {"member": "6 atoms", "note": "Its flat form's atoms differ in height by 1.2 Å, so that form isn't a level layer. Its own record lists doubts.", "r²SCAN+rVV10": -0.55, "PBEsol": -0.2, "rev-vdW-DF2": -0.4, "HSE06+D3(BJ)": -0.36}]}, {"quantity": "binding of the last atom, against a lone adatom, in eV", "methods_and_checks": ["Slab DFT in our DFT code, on the lowest flat and heaped clusters that a search with learned potentials and DFT found. Each semilocal method relaxed those, and any hybrid's or VASP's values are single points. A positive binding is a gain. One that breaks or much stretches a bond of the slab counts as reacted, and is used only where no other was found, or where most clusters react. A cluster is heaped if an atom sits on top of others, or stands over 1.2 Å above one and clearly further from the slab, so an upright one counts. Any other is called flat, and can be tilted, puckered or even three-dimensional. Either may be a saddle. This method missed our own marks against measurements. In r²SCAN+rVV10, dimers' binding on metals had a median error of 47% (0.09 eV; always guessing the measured median gives 34%), too strong in 6 of 14, with the right sign in 10 of 11 changes over 0.1 eV. Lone atoms' binding, nearly all on metals, had a median error of 26% (0.53 eV; always guessing the measured median gives 15%), too strong in 21 of 26, with the right sign in 48 of 62 changes over 0.1 eV. Whether the flat cluster of six is the lower gave the observed wetting in 50 of 59 pairs, and wrongly said 'wets' in 9 and 'does not wet' in 0, while guessing that metals alone are wetted gets 50. No nitride, silica or passivated face was among these. The search can miss a form's lowest cluster, and the slab, its mesh or a sheet's cell can be too small. A search of twice the effort from another seed, on 25 random pairs whose surface mostly stays intact, ended over 0.1 eV lower for 8 of 129 structures and as much higher for 1 (by at most 1.2 eV, or 11% of that one's binding against free atoms). It found 6 forms that the first hadn't, and missed 3. With a denser mesh (and a metal one layer thicker) or a wider sheet, the binding per atom of 12 clusters of four against free atoms moved by at most 0.09 eV (2%). Heaped less flat moved by at most 0.11 eV (10% of its mean size), but for one case whose new search missed the lowest heap, by 2.0 eV."], "members": [{"member": "2 atoms", "note": "Its own record lists doubts.", "r²SCAN+rVV10": -0.59, "HSE06+D3(BJ)": -0.34}, {"member": "3 atoms", "note": "Its flat form's atoms differ in height by 1.0 Å, so that form isn't a level layer. Its own record lists doubts.", "r²SCAN+rVV10": -0.19}, {"member": "4 atoms", "note": "Its flat form's atoms differ in height by 0.9 Å, so that form isn't a level layer. Its own record lists doubts.", "r²SCAN+rVV10": -0.02}, {"member": "5 atoms", "note": "Its flat form's atoms differ in height by 1.8 Å, so that form isn't a level layer. Its own record lists doubts.", "r²SCAN+rVV10": 0.15}, {"member": "6 atoms", "note": "Its flat form's atoms differ in height by 1.2 Å, so that form isn't a level layer. Its own record lists doubts."}]}]}